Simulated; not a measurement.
{"formula": "FrRb2I3", "space_group": "P-3m1", "property": "effective masses", "method": {"name": "r²SCAN+rVV10 without spin–orbit coupling or phonons, as the bare bands' conductivity masses, averaged over each edge's carriers at 300 K", "program": "The DFT code and BoltzTraP2 26.3.1", "known_error": "In our tests against HSE06 with spin–orbit coupling, r²SCAN's mean masses were 8% off for the electrons of 12 semiconductors and 13% off for the holes of nine, which were mostly too light."}, "notes": ["A carrier's mass is the harmonic mean over directions.", "The distance to the next band is the least at one k-point, among the states within 0.1 eV of the edge.", "Spin–orbit coupling on its heavy atoms can change the masses markedly.", "The remaining notes are on the crystal's structure and ground state.", "Nearly all the compounds of Fr from which the hull is built are copies of like elements' compounds, so a missing competing phase is likelier than usual.", "The gap of a halide in r²SCAN+rVV10 is typically 25 to 35% too narrow, by our tests.", "With spin–orbit coupling a gap in r²SCAN+rVV10 is usually too narrow, so it needn't be nearer the real one than the gap without."], "values": {"electron_mass_mₑ": 0.35, "electron_density_of_states_mass_mₑ": 0.34, "effective_density_of_conduction_states_at_300_K_per_cm3": 5e+18, "conduction_bottom_at": "Γ", "distance_to_the_next_conduction_band_eV": 1.2, "hole_mass_mₑ": 2.9, "hole_masses_by_direction_mₑ": {"in the ab plane": 2.8, "along c": 3.2}, "hole_density_of_states_mass_mₑ": 4.4, "effective_density_of_valence_states_at_300_K_per_cm3": 2.3e+20, "valence_top_at": "Γ", "distance_to_the_next_valence_band_eV": 0.0}, "structure": {"cell": {"a": 5.261, "c": 13.049}, "sites": [["Fr", "1a", 0, 0, 0], ["Rb", "2d", "1/3", "2/3", 0.3425], ["I", "1b", 0, 0, 0.5], ["I", "2d", "1/3", "2/3", 0.8146]], "relaxed_in": "r²SCAN+rVV10", "starting_structure": "a guess, made by putting other elements into another crystal's structure, with its cell estimated from like compounds, by learned potentials and a fit to DFT's volumes"}, "ground_state": {"method": "r²SCAN+rVV10", "program": "dft", "energy_above_hull_meV_per_atom": 21, "magnetic_order": "none"}, "run_times": {"this_property": ["r²SCAN+rVV10 single point with band energies, 2 runs (6 atoms, 36 k-points): 19 s (bands at 27 k-points) and 37 s (bands at 31 k-points) on 4 vCPUs (Intel Xeon).", "r²SCAN+rVV10 single point with band energies, 4 runs (6 atoms, 36 k-points): from 6 s (bands at 112 k-points) to 46 s (bands at 320 k-points) on 16 vCPUs, summing to 1.8 min.", "BoltzTraP2, band interpolation and Boltzmann transport (6 atoms, 9 bands, 322 irreducible k-points): 13 s on 4 vCPUs (Intel Xeon).", "Together these used 34 vCPU-minutes."]}}